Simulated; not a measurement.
{"formula": "Ca4Pd4Ga3", "space_group": "C2/c", "property": "orbital make-up of the electronic states", "method": {"name": "r²SCAN, with Löwdin's projections of the states", "program": "our DFT code", "known_error": "In our tests on 61 crystals, our DFT code and VASP agreed within 0.05 eV on a centre and 1 point on a share nine times in ten, but another choice of orbitals often changes a share by 10 to 60% of itself, and typically moves a centre by 0.1 eV, or by 0.3 for an early metal's d and 0.7 for a metal's p."}, "notes": ["Our DFT code projects the states on free atoms' orbitals, made orthogonal by Löwdin's method, and our own script averages over energy, so counts and shares are approximate.", "A shell's centre is the mean energy of the middle 80% of its filled states, over all its element's atoms, and its marks are the means around their 10% and 90% points. Its count includes its share of the bonds, so a formally empty shell has one too.", "Energies are from the Fermi level, and states are counted down to −12 eV, or −17 for Ga 4s and Ga 4p. A shell may have gaps between its marks, so its centre is a mean and needn't be a level. Weight in a distant band can pull a mark far out, and the centre too.", "Densities of states are of both spins, and are converged to about 5%, except beside narrow peaks and in dips. Those at the Fermi level are averaged over about 0.1 eV, so beside a steep edge they take in its tail.", "The rest of the states lies in shells that aren't named, such as most elements' outer s, or in no orbital, as between the atoms. Most metals' empty p shells aren't projected on, so their neighbours' counts and shares take in part of that weight.", "The empty d shell of Ca is projected on for the shares, and not for the counts.", "The d shell of Ca is wide enough to take in part of the neighbours' states, so its weight at the Fermi level can be too high."], "structure": {"cell": {"a": 21.318, "b": 5.759, "c": 7.913, "beta": 108.66}, "sites": [["Ca", "8f", 0.0682, 0.1422, 0.1667], ["Ca", "8f", 0.1722, 0.382, 0.9013], ["Pd", "8f", 0.0624, 0.3621, 0.5219], ["Pd", "8f", 0.2219, 0.1426, 0.3091], ["Ga", "4e", 0, 0.6241, 0.25], ["Ga", "8f", 0.1715, 0.1288, 0.5562]], "relaxed_in": "r²SCAN", "starting_structure": "a guess, made by putting other elements into another crystal's structure, and relaxing or resizing it with learned potentials"}, "values": {"filled_shells": {"Pd 4d": {"electrons_per_atom": 9.5, "centre_eV": -3.21, "lower_mark_eV": -4.1, "upper_mark_eV": -2.3}, "Ga 4s": {"electrons_per_atom": 1.4, "centre_eV": -6.43, "lower_mark_eV": -7.7, "upper_mark_eV": -1.7}, "Ga 4p": {"electrons_per_atom": 2.7, "centre_eV": -2.27, "lower_mark_eV": -4.3, "upper_mark_eV": -0.3}}, "states_at_the_fermi_level_per_eV_per_atom": 0.47, "mean_states_per_eV_per_atom_in_ranges_from_the_fermi_level": {"−1.5 to 0 eV": 0.41, "−0.3 to 0 eV": 0.45, "0 to 0.3 eV": 0.5, "0 to 1.5 eV": 0.46}, "shares_at_the_fermi_level_percent": {"Ga 4p": 45, "Ca 3d": 25, "Pd 4d": 13, "Ga 4s": 3, "the rest": 14}, "states_at_the_fermi_level_per_eV_per_atom_of_its_element": {"Ca 3d": 0.32, "Pd 4d": 0.17, "Ga 4s": 0.047, "Ga 4p": 0.77}}, "ground_state": {"method": "r²SCAN", "program": "our DFT code", "energy_above_hull_meV_per_atom": 0, "magnetic_order": "none"}, "notes_on_the_results": {"notes": ["Within 1.5 eV of the Fermi level the density of states, per eV and atom and averaged over about 0.1 eV, is highest (0.64) at the upper end of that range. Within 1.5 eV of the Fermi level it is lowest (0.34) at the lower end of that range."]}, "run_times": {"this_property": ["Our DFT code, r²SCAN single point with density of states, 2 runs (22 atoms, 245 k-points, 1,296-point k-mesh for the density of states): 2.3 to 4.3 min each on 16 vCPUs.", "Of these, the runs added for the analysis of the shells (methods run: r²SCAN) used 37 vCPU-minutes.", "Of these, the runs added for the analysis of the Fermi level (methods run: r²SCAN) used 69 vCPU-minutes.", "A calculation may also rest on runs that weren't added for it."]}}